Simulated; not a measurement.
{"series": "Thermal ALD on IrAl(110) with Al(N(CH3)2)3 and then H2", "what_changes": "the metal's precursor", "about": "These values are gathered from the members' own records, and the series may have further members that aren't given here. A pair of members is compared in the methods that have both. The methods disagree on it if two put it in opposite orders, each by more than any stated margin, and it's otherwise too close to tell if one is within that margin. Signs are counted likewise. A percentage is null where the mean size is within the margin. Agreement between methods doesn't show that they're right.", "quantities": [{"quantity": "the lowest temperature at which the film grows, limited or not, in K", "methods_and_checks": ["Our own mean-field simulations of thermal ALD on one face of the film, every 25 °C from 50 to 650 °C, with rate constants from plane-wave DFT: rev-vdW-DF2's structures and vibrations, and each functional's single points. Doses are 10 Pa of the precursor for 2 s and 100 Pa of each co-reactant for 10 s. optB88-vdW is close kin to rev-vdW-DF2, and RPBE has no dispersion, which can give a molecule a false barrier to landing. The model has only the film's own surface and buries free carbon only where a quantity says so, so it can miss the decomposition that ends a real window. It assumes that by-products never return, so that an uphill cycle can run, that a dose of Si or B limits itself, and that just one layer of a compound film can react in a cycle, and mixes freely. It also assumes that H and a co-reactant's own species don't crowd the precursor's, though in DFT's layers they do. Many windows rest on that, so a note gives rev-vdW-DF2's value with shared crowding where it differs. Each cycle has its own list of steps, whose choice can change a carbon-bearing precursor's growth hundreds of times, and decide whether there is any. A full layer can jam, since a step's products need their whole size in it, which can give a false lack of growth. Growth can be very sensitive to those sizes: making one residue 7% smaller cut one cycle's a hundredfold, and giving fragments that differ only in H their own sizes, in place of one, moved some onsets by over 200 K, in several functionals alike. Growth counts as the film's where it's near its composition, the precursor doesn't go on depositing with its residues, and no one foreign solid stays favoured, with over one atom a nm² of its foreign elements on the face, through all the doses (in unlimited growth, the precursor's) of the last cycle, or of most of the last ones where they swing. One usually is after some dose, so a real film may be impure. Growth doesn't count as self-limited where a longer dose of the precursor, or of a co-reactant with Al or Zn, was found to raise the deposit steeply, to several layers. All four functionals put every checked deposition from a halide, a carbonyl or RuO4 too far uphill, by about half of its enthalpy's mean size, so a lack of growth, or etching, may be false even where they agree. This model missed our pass mark against published processes (70% of each outcome right, and temperatures within 50 K, better than guessing their median and 75% in order). So did an earlier version, whose cases guided its changes. It ran at its own doses, on flat faces, and is fitted to no case, but wasn't built blind to any. Growth counted, self-limited or not, at any temperature that the paper tried, unless one foreign solid stayed favoured. The figures are rev-vdW-DF2's. Its new cases are too few for a pass. Of 6 processes that grew the metal, it grew it in 3, but all of those are just old cases with one more dose. In 6 that grew an oxide or a nitride, it grew no metal, but nothing else either. For 7 precursors, its temperatures of decomposition were a mean 219 K from the published ones (42% of the absolute temperature; +162 K with its sign), or 120 K (23%; +40 K) if their carbon can become graphite, against 85 K for guessing their median. Many of the published ones are only upper bounds, and one is disputed. On the old cases, which are no test of the changes, it grew the metal in 19 of the 24 that did (RPBE in 4, and rev-vdW-DF2 in 2 if every adsorbate crowds every other), and wrongly in 3 of the 11 that didn't. It was off by 78 K (16%; +58 K) in 18 lowest reported temperatures of growth, against 47 K for guessing, and by 267 K (50%; +255 K) in 8 of decomposition, or 126 K (24%; +37 K) with graphite, against 86 K. Temperatures outside 50 to 650 °C count as those ends, and without graphite 9 of the 15 precursors didn't decompose below 650 °C. Most of the processes that grew the metal burn the ligands of Ru, Rh or Ir, and none confirms the model's growth from a chloride, or of a silicide or an aluminide. The model also missed our pass mark on published processes for Co, Cu, Ni, Pt, W and four nitrides, with no silicide or aluminide among them. They were listed beforehand, but the model was then changed after runs on closely related cycles, and a few weren't calculated. In rev-vdW-DF2 it grew the metal in 13 of 15 that did (7 if every adsorbate crowds every other, and 4 in RPBE), though two of those were only a Cu precursor's own decomposition. The count stayed at 13 until more of nitrogen's steps were added, which made it 14, but that came after these results had been seen, so the gain is no test. It grew the metal in just 2 of 12 more that had been set aside as poorer tests. It grew a conducting nitride in 2 of 10 that did, and only from 450 °C. Of 28 that gave an oxide, another nitride or nothing, it wrongly grew the conductor in 11 (4 with that crowding), and nothing in 14. With O₂ or O₃ as the only co-reactant, all 12 processes of Co, Cu, Ni and W really gave oxides, but it gave the metal in 7. It was off by a mean 122 K (23% of the absolute temperature; +89 K with its sign) in 11 lowest reported temperatures of growth, most of all on the nitrides, against 79 K for guessing their median. In 11 temperatures of decomposition, many only bounds and none on Cu or Ni, it was off by 264 K (51%; +264 K), or 135 K (26%; +84 K) with graphite, against 66 K. Those figures count as 650 °C the 2 that didn't grow below that, and the 7 that didn't decompose (1 with graphite)."], "members": [{"member": "Ir(C2H4)2Cp", "note": "None up to 923 K in RPBE. With shared crowding, 723 K. The cycles already deposit from 423 K in rev-vdW-DF2 (solid C), 448 K in r²SCAN+rVV10 (solid C) and 423 K in optB88-vdW (solid AlN), and only the favouring of that solid keeps this from counting. How much of it would form wasn't calculated. At 325 °C, in most or all of the last cycles, rev-vdW-DF2 favours solid C after Ir(C2H4)2Cp, by 1.14 eV an atom; and C after Al(N(CH3)2)3, by 1.51 eV an atom. The model keeps such atoms on top, for another dose to remove, so a real film may be less pure, or that solid. The precursor's carbon has no sink in the model's main runs, so any that stays shuts the face, and limits the growth by assumption. A lack of deposition by the precursor alone, or a window's upper end, is therefore no sign that it's stable. In the other limit, if its carbon can also become graphite with no barrier, which may be too easy, the precursor alone first goes on depositing at 425 °C in rev-vdW-DF2. Only bare C atoms and chains become graphite, so any other fragments can jam the face, and delay that by over 100 K. At 350 °C in optB88-vdW the cycles don't settle, but swing, and their mean is given. Such swings need the model's uniform layer, and may not be real.", "rev-vdW-DF2": 573.0, "r²SCAN+rVV10": 598.0, "optB88-vdW": 548.0}, {"member": "Ir(CH2CHCH2)(CO)3", "note": "None up to 923 K in RPBE. With shared crowding, 598 K. The cycles already deposit from 473 K in rev-vdW-DF2 (solid C), 498 K in r²SCAN+rVV10 (solid C) and 473 K in optB88-vdW (solid C), and only the favouring of that solid keeps this from counting. How much of it would form wasn't calculated. At 325 °C rev-vdW-DF2 favours solid C after Ir(CH2CHCH2)(CO)3, by 1.86 eV an atom; and C after Al(N(CH3)2)3, by 1.44 eV an atom. The model keeps such atoms on top, for another dose to remove, so a real film may be less pure, or that solid. Any metal from the precursor by itself grows at this compound face's rates, though it would soon cover the face, so such growth may be false. At 375 to 400 °C in rev-vdW-DF2; 375 to 400 °C in r²SCAN+rVV10; 400 °C in RPBE the deposit rises in step with the precursor's dose, though the precursor alone deposits almost nothing. That run has only the shared steps, and may crowd the precursor's own O, N or Si differently, so either result may be false. The precursor's carbon has no sink in the model's main runs, so any that stays shuts the face, and limits the growth by assumption. A lack of deposition by the precursor alone, or a window's upper end, is therefore no sign that it's stable. In the other limit, if its carbon can also become graphite with no barrier, which may be too easy, the precursor alone first goes on depositing at 275 °C in rev-vdW-DF2. Only bare C atoms and chains become graphite, so any other fragments can jam the face, and delay that by over 100 K. Growth counts as self-limited at 625 to 650 °C in RPBE, though it's unlimited at a lower temperature. Only thresholds tell the two apart, so it may still rise in step with the dose. At 250 to 300 °C in rev-vdW-DF2; 150 and 225 to 300 °C in r²SCAN+rVV10; 300 to 325 °C in optB88-vdW the cycles don't settle, but swing, and their mean is given. Such swings need the model's uniform layer, and may not be real.", "rev-vdW-DF2": 548.0, "r²SCAN+rVV10": 573.0, "optB88-vdW": 573.0}, {"member": "Ir(CH2CHCH2)3", "note": "None up to 923 K in RPBE. With shared crowding, 573 K. At 275 °C rev-vdW-DF2 favours solid C after Ir(CH2CHCH2)3, by 1.37 eV an atom; and C after Al(N(CH3)2)3, by 1.46 eV an atom. The model keeps such atoms on top, for another dose to remove, so a real film may be less pure, or that solid. The precursor's carbon has no sink in the model's main runs, so any that stays shuts the face, and limits the growth by assumption. A lack of deposition by the precursor alone, or a window's upper end, is therefore no sign that it's stable. In the other limit, if its carbon can also become graphite with no barrier, which may be too easy, the precursor alone first goes on depositing at 275 °C in rev-vdW-DF2. Only bare C atoms and chains become graphite, so any other fragments can jam the face, and delay that by over 100 K.", "rev-vdW-DF2": 548.0, "r²SCAN+rVV10": 598.0, "optB88-vdW": 523.0}, {"member": "Ir(EtCp)(cod)", "note": "None up to 923 K in rev-vdW-DF2, r²SCAN+rVV10, optB88-vdW and RPBE. The precursor's carbon has no sink in the model's main runs, so any that stays shuts the face, and limits the growth by assumption. A lack of deposition by the precursor alone, or a window's upper end, is therefore no sign that it's stable. In the other limit, if its carbon can also become graphite with no barrier, which may be too easy, the precursor alone first goes on depositing at 400 °C in rev-vdW-DF2. Only bare C atoms and chains become graphite, so any other fragments can jam the face, and delay that by over 100 K."}, {"member": "Ir(Me-amd)(CO)2", "note": "None up to 923 K in rev-vdW-DF2, r²SCAN+rVV10, optB88-vdW and RPBE. The cycles already deposit from 673 K in rev-vdW-DF2 (solid C), 748 K in r²SCAN+rVV10 (solid C) and 648 K in optB88-vdW (solid C), and only the favouring of that solid keeps this from counting. How much of it would form wasn't calculated. Any metal from the precursor by itself grows at this compound face's rates, though it would soon cover the face, so such growth may be false. As the precursor lands, a ligand already lets go of much of its hold on the metal, so its binding includes that, and its first barriers aren't those of the whole molecule. Whether a search finds such a form is partly chance, and can make similar precursors' binding differ by over 2 eV. The precursor's carbon has no sink in the model's main runs, so any that stays shuts the face, and limits the growth by assumption. A lack of deposition by the precursor alone, or a window's upper end, is therefore no sign that it's stable. In the other limit, if its carbon can also become graphite with no barrier, which may be too easy, the precursor alone first goes on depositing at 125 °C in rev-vdW-DF2. Only bare C atoms and chains become graphite, so any other fragments can jam the face, and delay that by over 100 K."}, {"member": "Ir(acac)(CO)2", "note": "None up to 923 K in r²SCAN+rVV10 and optB88-vdW. With shared crowding, 798 K. The cycles already deposit from 498 K in rev-vdW-DF2 (solid Al2O3), 598 K in r²SCAN+rVV10 (solid Al2O3) and 498 K in optB88-vdW (solid Al2O3), and only the favouring of that solid keeps this from counting. How much of it would form wasn't calculated. At 350 °C rev-vdW-DF2 favours solid C after Ir(acac)(CO)2, by 1.04 eV an atom; and C after Al(N(CH3)2)3, by 1.20 eV an atom. The model keeps such atoms on top, for another dose to remove, so a real film may be less pure, or that solid. Any metal from the precursor by itself grows at this compound face's rates, though it would soon cover the face, so such growth may be false. The precursor's carbon has no sink in the model's main runs, so any that stays shuts the face, and limits the growth by assumption. A lack of deposition by the precursor alone, or a window's upper end, is therefore no sign that it's stable. In the other limit, if its carbon can also become graphite with no barrier, which may be too easy, the precursor alone still stops up to 650 °C in rev-vdW-DF2. Other residues, or fragments that don't reach bare C, can still shut the face, so that is no sign of stability either. At 300 °C in r²SCAN+rVV10, where no growth is given, Ir starts to deposit within 200 more cycles, though perhaps not as the pure film. A functional was run so long at one temperature at most, so growth may start late at others too. At 225 to 250 and 300 °C in rev-vdW-DF2; 275, 325 and 375 °C in r²SCAN+rVV10; 250 to 275 °C in optB88-vdW the cycles don't settle, but swing, and their mean is given. Such swings need the model's uniform layer, and may not be real.", "rev-vdW-DF2": 598.0, "RPBE": 848.0}, {"member": "Ir(acac)3", "note": "None up to 923 K in rev-vdW-DF2, r²SCAN+rVV10, optB88-vdW and RPBE. With shared crowding, 673 K. The precursor's carbon has no sink in the model's main runs, so any that stays shuts the face, and limits the growth by assumption. A lack of deposition by the precursor alone, or a window's upper end, is therefore no sign that it's stable. In the other limit, if its carbon can also become graphite with no barrier, which may be too easy, the precursor alone still stops up to 650 °C in rev-vdW-DF2. Other residues, or fragments that don't reach bare C, can still shut the face, so that is no sign of stability either."}, {"member": "IrCl(CO)3", "note": "None up to 923 K in RPBE. The cycles already deposit from 498 K in rev-vdW-DF2 (solid C) and 523 K in r²SCAN+rVV10 (solid C), and only the favouring of that solid keeps this from counting. How much of it would form wasn't calculated. Any metal from the precursor by itself grows at this compound face's rates, though it would soon cover the face, so such growth may be false. The precursor's carbon has no sink in the model's main runs, so any that stays shuts the face, and limits the growth by assumption. A lack of deposition by the precursor alone, or a window's upper end, is therefore no sign that it's stable. In the other limit, if its carbon can also become graphite with no barrier, which may be too easy, the precursor alone first goes on depositing at 250 °C in rev-vdW-DF2. Only bare C atoms and chains become graphite, so any other fragments can jam the face, and delay that by over 100 K. IrCl3 (which is assumed to be as volatile as IrI3) leaves as fast as its vapour pressure in the model allows at 575 to 650 °C in r²SCAN+rVV10. That rate is an upper bound, and the pressure can be several powers of ten off, so any etching, onset or end of growth there is unsure. At 225 °C in rev-vdW-DF2; 250 °C in optB88-vdW the cycles don't settle, but swing, and their mean is given. Such swings need the model's uniform layer, and may not be real. In rev-vdW-DF2 at 200 to 400 °C a dose converts or removes nearly all of the main solid in the one layer within reach, so with a deeper reach it might go on. Near or below the simulated amounts of Cl*, DFT's layers rebuild the face or react, so their saturation is unsure, and a real face may go on reacting.", "rev-vdW-DF2": 548.0, "r²SCAN+rVV10": 598.0, "optB88-vdW": 523.0}, {"member": "IrCp(CO)2", "note": "None up to 923 K in RPBE. With shared crowding, none. The cycles already deposit from 398 K in rev-vdW-DF2 (solid AlN), 448 K in r²SCAN+rVV10 (solid C), 448 K in optB88-vdW (solid C) and 623 K in RPBE (solid C), and only the favouring of that solid keeps this from counting. How much of it would form wasn't calculated. At 325 °C rev-vdW-DF2 favours solid C after IrCp(CO)2, by 1.54 eV an atom; and C after Al(N(CH3)2)3, by 1.66 eV an atom. The model keeps such atoms on top, for another dose to remove, so a real film may be less pure, or that solid. The precursor's carbon has no sink in the model's main runs, so any that stays shuts the face, and limits the growth by assumption. A lack of deposition by the precursor alone, or a window's upper end, is therefore no sign that it's stable. In the other limit, if its carbon can also become graphite with no barrier, which may be too easy, the precursor alone first goes on depositing at 475 °C in rev-vdW-DF2. Only bare C atoms and chains become graphite, so any other fragments can jam the face, and delay that by over 100 K. At 175, 275 and 375 °C in rev-vdW-DF2; 225 to 300 and 375 to 400 °C in r²SCAN+rVV10; 400 °C in optB88-vdW the cycles don't settle, but swing, and their mean is given. Such swings need the model's uniform layer, and may not be real.", "rev-vdW-DF2": 573.0, "r²SCAN+rVV10": 623.0, "optB88-vdW": 723.0}, {"member": "IrF6", "note": "None up to 923 K in RPBE. With shared crowding, 648 K. At 400 °C, in most or all of the last cycles, rev-vdW-DF2 favours solid AlF3 after IrF6, by 0.14 eV an atom. The model keeps such atoms on top, for another dose to remove, so a real film may be less pure, or that solid. AlF or AlF3 or IrF4 leaves as fast as its vapour pressure in the model allows at 375 to 500 °C in rev-vdW-DF2; 50 to 75 and 500 to 650 °C in r²SCAN+rVV10; 50 and 400 to 550 °C in optB88-vdW; 150 °C in RPBE. That rate is an upper bound, and the pressure can be several powers of ten off, so any etching, onset or end of growth there is unsure. At 500 °C in r²SCAN+rVV10; 425 °C in optB88-vdW the cycles don't settle, but swing, and their mean is given. Such swings need the model's uniform layer, and may not be real. Whether the film grows up to 400 °C in rev-vdW-DF2 is reversed if a metal atom can join or leave the film with one halogen, as at a kink. In rev-vdW-DF2 at 400 °C a dose converts or removes nearly all of the main solid in the one layer within reach, so with a deeper reach it might go on. Near or below the simulated amounts of F*, DFT's layers rebuild the face or react, so their saturation is unsure, and a real face may go on reacting.", "rev-vdW-DF2": 673.0, "r²SCAN+rVV10": 773.0, "optB88-vdW": 698.0}, {"member": "IrH(PF3)4", "note": "None up to 923 K in rev-vdW-DF2, r²SCAN+rVV10, optB88-vdW and RPBE. AlF3 leaves as fast as its vapour pressure in the model allows at 500 to 525 °C in r²SCAN+rVV10; 425 °C in optB88-vdW. That rate is an upper bound, and the pressure can be several powers of ten off, so any etching, onset or end of growth there is unsure."}], "agreement": {"margin": 25.0, "all methods but RPBE": {"on_each_member's_sign": {"agree": 6, "disagree": 0}, "on_each_pair's_order": {"agree": 4, "disagree": 0, "too_close_to_tell": 11}}, "all methods": {"on_each_member's_sign": {"agree": 7, "disagree": 0}, "on_each_pair's_order": {"agree": 4, "disagree": 0, "too_close_to_tell": 11}}, "r²SCAN+rVV10 against rev-vdW-DF2": {"on_each_member's_sign": {"agree": 6, "disagree": 0}, "on_each_pair's_order": {"agree": 5, "disagree": 0, "too_close_to_tell": 10}, "mean_difference": 50.0, "mean_absolute_difference_as_percent_of_the_mean_size": 8.7, "mean_absolute_difference_in_changes_between_members_as_percent_of_their_mean_size": 62.1}, "optB88-vdW against rev-vdW-DF2": {"on_each_member's_sign": {"agree": 6, "disagree": 0}, "on_each_pair's_order": {"agree": 4, "disagree": 0, "too_close_to_tell": 11}, "mean_difference": 20.8, "mean_absolute_difference_as_percent_of_the_mean_size": 7.9, "mean_absolute_difference_in_changes_between_members_as_percent_of_their_mean_size": 148.3}}}, {"quantity": "the lowest temperature at which the precursor by itself goes on depositing its metal, or a carbide, nitride, oxide or phosphide of it, in K", "methods_and_checks": ["Our own mean-field simulations of thermal ALD on one face of the film, every 25 °C from 50 to 650 °C, with rate constants from plane-wave DFT: rev-vdW-DF2's structures and vibrations, and each functional's single points. Doses are 10 Pa of the precursor for 2 s and 100 Pa of each co-reactant for 10 s. optB88-vdW is close kin to rev-vdW-DF2, and RPBE has no dispersion, which can give a molecule a false barrier to landing. The model has only the film's own surface and buries free carbon only where a quantity says so, so it can miss the decomposition that ends a real window. It assumes that by-products never return, so that an uphill cycle can run, that a dose of Si or B limits itself, and that just one layer of a compound film can react in a cycle, and mixes freely. It also assumes that H and a co-reactant's own species don't crowd the precursor's, though in DFT's layers they do. Many windows rest on that, so a note gives rev-vdW-DF2's value with shared crowding where it differs. Each cycle has its own list of steps, whose choice can change a carbon-bearing precursor's growth hundreds of times, and decide whether there is any. A full layer can jam, since a step's products need their whole size in it, which can give a false lack of growth. Growth can be very sensitive to those sizes: making one residue 7% smaller cut one cycle's a hundredfold, and giving fragments that differ only in H their own sizes, in place of one, moved some onsets by over 200 K, in several functionals alike. Growth counts as the film's where it's near its composition, the precursor doesn't go on depositing with its residues, and no one foreign solid stays favoured, with over one atom a nm² of its foreign elements on the face, through all the doses (in unlimited growth, the precursor's) of the last cycle, or of most of the last ones where they swing. One usually is after some dose, so a real film may be impure. Growth doesn't count as self-limited where a longer dose of the precursor, or of a co-reactant with Al or Zn, was found to raise the deposit steeply, to several layers. All four functionals put every checked deposition from a halide, a carbonyl or RuO4 too far uphill, by about half of its enthalpy's mean size, so a lack of growth, or etching, may be false even where they agree. This model missed our pass mark against published processes (70% of each outcome right, and temperatures within 50 K, better than guessing their median and 75% in order). So did an earlier version, whose cases guided its changes. It ran at its own doses, on flat faces, and is fitted to no case, but wasn't built blind to any. Growth counted, self-limited or not, at any temperature that the paper tried, unless one foreign solid stayed favoured. The figures are rev-vdW-DF2's. Its new cases are too few for a pass. Of 6 processes that grew the metal, it grew it in 3, but all of those are just old cases with one more dose. In 6 that grew an oxide or a nitride, it grew no metal, but nothing else either. For 7 precursors, its temperatures of decomposition were a mean 219 K from the published ones (42% of the absolute temperature; +162 K with its sign), or 120 K (23%; +40 K) if their carbon can become graphite, against 85 K for guessing their median. Many of the published ones are only upper bounds, and one is disputed. On the old cases, which are no test of the changes, it grew the metal in 19 of the 24 that did (RPBE in 4, and rev-vdW-DF2 in 2 if every adsorbate crowds every other), and wrongly in 3 of the 11 that didn't. It was off by 78 K (16%; +58 K) in 18 lowest reported temperatures of growth, against 47 K for guessing, and by 267 K (50%; +255 K) in 8 of decomposition, or 126 K (24%; +37 K) with graphite, against 86 K. Temperatures outside 50 to 650 °C count as those ends, and without graphite 9 of the 15 precursors didn't decompose below 650 °C. Most of the processes that grew the metal burn the ligands of Ru, Rh or Ir, and none confirms the model's growth from a chloride, or of a silicide or an aluminide. The model also missed our pass mark on published processes for Co, Cu, Ni, Pt, W and four nitrides, with no silicide or aluminide among them. They were listed beforehand, but the model was then changed after runs on closely related cycles, and a few weren't calculated. In rev-vdW-DF2 it grew the metal in 13 of 15 that did (7 if every adsorbate crowds every other, and 4 in RPBE), though two of those were only a Cu precursor's own decomposition. The count stayed at 13 until more of nitrogen's steps were added, which made it 14, but that came after these results had been seen, so the gain is no test. It grew the metal in just 2 of 12 more that had been set aside as poorer tests. It grew a conducting nitride in 2 of 10 that did, and only from 450 °C. Of 28 that gave an oxide, another nitride or nothing, it wrongly grew the conductor in 11 (4 with that crowding), and nothing in 14. With O₂ or O₃ as the only co-reactant, all 12 processes of Co, Cu, Ni and W really gave oxides, but it gave the metal in 7. It was off by a mean 122 K (23% of the absolute temperature; +89 K with its sign) in 11 lowest reported temperatures of growth, most of all on the nitrides, against 79 K for guessing their median. In 11 temperatures of decomposition, many only bounds and none on Cu or Ni, it was off by 264 K (51%; +264 K), or 135 K (26%; +84 K) with graphite, against 66 K. Those figures count as 650 °C the 2 that didn't grow below that, and the 7 that didn't decompose (1 with graphite)."], "members": [{"member": "Ir(C2H4)2Cp", "note": "No temperature can be given in rev-vdW-DF2, r²SCAN+rVV10, optB88-vdW and RPBE. The precursor's carbon has no sink in the model's main runs, so any that stays shuts the face, and limits the growth by assumption. A lack of deposition by the precursor alone, or a window's upper end, is therefore no sign that it's stable. In the other limit, if its carbon can also become graphite with no barrier, which may be too easy, the precursor alone first goes on depositing at 425 °C in rev-vdW-DF2. Only bare C atoms and chains become graphite, so any other fragments can jam the face, and delay that by over 100 K."}, {"member": "Ir(CH2CHCH2)(CO)3", "note": "No temperature can be given in rev-vdW-DF2. Any metal from the precursor by itself grows at this compound face's rates, though it would soon cover the face, so such growth may be false. At 375 to 400 °C in rev-vdW-DF2; 375 to 400 °C in r²SCAN+rVV10; 400 °C in RPBE the deposit rises in step with the precursor's dose, though the precursor alone deposits almost nothing. That run has only the shared steps, and may crowd the precursor's own O, N or Si differently, so either result may be false. The precursor's carbon has no sink in the model's main runs, so any that stays shuts the face, and limits the growth by assumption. A lack of deposition by the precursor alone, or a window's upper end, is therefore no sign that it's stable. In the other limit, if its carbon can also become graphite with no barrier, which may be too easy, the precursor alone first goes on depositing at 275 °C in rev-vdW-DF2. Only bare C atoms and chains become graphite, so any other fragments can jam the face, and delay that by over 100 K.", "r²SCAN+rVV10": 698.0, "optB88-vdW": 598.0, "RPBE": 598.0}, {"member": "Ir(CH2CHCH2)3", "note": "No temperature can be given in rev-vdW-DF2, r²SCAN+rVV10, optB88-vdW and RPBE. The precursor's carbon has no sink in the model's main runs, so any that stays shuts the face, and limits the growth by assumption. A lack of deposition by the precursor alone, or a window's upper end, is therefore no sign that it's stable. In the other limit, if its carbon can also become graphite with no barrier, which may be too easy, the precursor alone first goes on depositing at 275 °C in rev-vdW-DF2. Only bare C atoms and chains become graphite, so any other fragments can jam the face, and delay that by over 100 K."}, {"member": "Ir(EtCp)(cod)", "note": "No temperature can be given in rev-vdW-DF2, r²SCAN+rVV10, optB88-vdW and RPBE. The precursor's carbon has no sink in the model's main runs, so any that stays shuts the face, and limits the growth by assumption. A lack of deposition by the precursor alone, or a window's upper end, is therefore no sign that it's stable. In the other limit, if its carbon can also become graphite with no barrier, which may be too easy, the precursor alone first goes on depositing at 400 °C in rev-vdW-DF2. Only bare C atoms and chains become graphite, so any other fragments can jam the face, and delay that by over 100 K."}, {"member": "Ir(Me-amd)(CO)2", "note": "Any metal from the precursor by itself grows at this compound face's rates, though it would soon cover the face, so such growth may be false. As the precursor lands, a ligand already lets go of much of its hold on the metal, so its binding includes that, and its first barriers aren't those of the whole molecule. Whether a search finds such a form is partly chance, and can make similar precursors' binding differ by over 2 eV. The precursor's carbon has no sink in the model's main runs, so any that stays shuts the face, and limits the growth by assumption. A lack of deposition by the precursor alone, or a window's upper end, is therefore no sign that it's stable. In the other limit, if its carbon can also become graphite with no barrier, which may be too easy, the precursor alone first goes on depositing at 125 °C in rev-vdW-DF2. Only bare C atoms and chains become graphite, so any other fragments can jam the face, and delay that by over 100 K.", "rev-vdW-DF2": 398.0, "r²SCAN+rVV10": 423.0, "optB88-vdW": 398.0, "RPBE": 423.0}, {"member": "Ir(acac)(CO)2", "note": "No temperature can be given in rev-vdW-DF2, r²SCAN+rVV10 and optB88-vdW. Any metal from the precursor by itself grows at this compound face's rates, though it would soon cover the face, so such growth may be false. The precursor's carbon has no sink in the model's main runs, so any that stays shuts the face, and limits the growth by assumption. A lack of deposition by the precursor alone, or a window's upper end, is therefore no sign that it's stable. In the other limit, if its carbon can also become graphite with no barrier, which may be too easy, the precursor alone still stops up to 650 °C in rev-vdW-DF2. Other residues, or fragments that don't reach bare C, can still shut the face, so that is no sign of stability either.", "RPBE": 898.0}, {"member": "Ir(acac)3", "note": "No temperature can be given in rev-vdW-DF2, r²SCAN+rVV10, optB88-vdW and RPBE. The precursor's carbon has no sink in the model's main runs, so any that stays shuts the face, and limits the growth by assumption. A lack of deposition by the precursor alone, or a window's upper end, is therefore no sign that it's stable. In the other limit, if its carbon can also become graphite with no barrier, which may be too easy, the precursor alone still stops up to 650 °C in rev-vdW-DF2. Other residues, or fragments that don't reach bare C, can still shut the face, so that is no sign of stability either."}, {"member": "IrCl(CO)3", "note": "Any metal from the precursor by itself grows at this compound face's rates, though it would soon cover the face, so such growth may be false. The precursor's carbon has no sink in the model's main runs, so any that stays shuts the face, and limits the growth by assumption. A lack of deposition by the precursor alone, or a window's upper end, is therefore no sign that it's stable. In the other limit, if its carbon can also become graphite with no barrier, which may be too easy, the precursor alone first goes on depositing at 250 °C in rev-vdW-DF2. Only bare C atoms and chains become graphite, so any other fragments can jam the face, and delay that by over 100 K. IrCl3 (which is assumed to be as volatile as IrI3) leaves as fast as its vapour pressure in the model allows at 575 to 650 °C in r²SCAN+rVV10. That rate is an upper bound, and the pressure can be several powers of ten off, so any etching, onset or end of growth there is unsure. Near or below the simulated amounts of Cl*, DFT's layers rebuild the face or react, so their saturation is unsure, and a real face may go on reacting.", "rev-vdW-DF2": 523.0, "r²SCAN+rVV10": 523.0, "optB88-vdW": 548.0, "RPBE": 473.0}, {"member": "IrCp(CO)2", "note": "No temperature can be given in rev-vdW-DF2, r²SCAN+rVV10, optB88-vdW and RPBE. The precursor's carbon has no sink in the model's main runs, so any that stays shuts the face, and limits the growth by assumption. A lack of deposition by the precursor alone, or a window's upper end, is therefore no sign that it's stable. In the other limit, if its carbon can also become graphite with no barrier, which may be too easy, the precursor alone first goes on depositing at 475 °C in rev-vdW-DF2. Only bare C atoms and chains become graphite, so any other fragments can jam the face, and delay that by over 100 K."}, {"member": "IrF6", "note": "None up to 923 K in rev-vdW-DF2, r²SCAN+rVV10, optB88-vdW and RPBE. AlF3 leaves as fast as its vapour pressure in the model allows at 375 °C in rev-vdW-DF2; 500 to 525 °C in r²SCAN+rVV10; 425 °C in optB88-vdW; 150 °C in RPBE. That rate is an upper bound, and the pressure can be several powers of ten off, so any etching, onset or end of growth there is unsure. Near or below the simulated amounts of F*, DFT's layers rebuild the face or react, so their saturation is unsure, and a real face may go on reacting."}, {"member": "IrH(PF3)4", "note": "None up to 923 K in rev-vdW-DF2, r²SCAN+rVV10, optB88-vdW and RPBE. AlF3 leaves as fast as its vapour pressure in the model allows at 500 to 525 °C in r²SCAN+rVV10; 425 °C in optB88-vdW. That rate is an upper bound, and the pressure can be several powers of ten off, so any etching, onset or end of growth there is unsure."}], "agreement": {"margin": 25.0, "all methods but RPBE": {"on_each_member's_sign": {"agree": 3, "disagree": 0}, "on_each_pair's_order": {"agree": 3, "disagree": 0}}, "all methods": {"on_each_member's_sign": {"agree": 3, "disagree": 0}, "on_each_pair's_order": {"agree": 3, "disagree": 0}}, "optB88-vdW against r²SCAN+rVV10": {"on_each_member's_sign": {"agree": 3, "disagree": 0}, "on_each_pair's_order": {"agree": 3, "disagree": 0}, "mean_difference": -33.3, "mean_absolute_difference_as_percent_of_the_mean_size": 9.1, "mean_absolute_difference_in_changes_between_members_as_percent_of_their_mean_size": 45.5}, "rev-vdW-DF2 against r²SCAN+rVV10": {"on_each_member's_sign": {"agree": 2, "disagree": 0}, "on_each_pair's_order": {"agree": 1, "disagree": 0}, "mean_difference": -12.5, "mean_absolute_difference_as_percent_of_the_mean_size": 2.6, "mean_absolute_difference_in_changes_between_members_as_percent_of_their_mean_size": 25.0}, "RPBE against r²SCAN+rVV10": {"on_each_member's_sign": {"agree": 3, "disagree": 0}, "on_each_pair's_order": {"agree": 3, "disagree": 0}, "mean_difference": -50.0, "mean_absolute_difference_as_percent_of_the_mean_size": 9.1, "mean_absolute_difference_in_changes_between_members_as_percent_of_their_mean_size": 36.4}}}, {"quantity": "the lowest temperature at which one dose of the precursor by itself leaves a C atom a nm² in broken ligands, in K", "methods_and_checks": ["Our own mean-field simulations of thermal ALD on one face of the film, every 25 °C from 50 to 650 °C, with rate constants from plane-wave DFT: rev-vdW-DF2's structures and vibrations, and each functional's single points. Doses are 10 Pa of the precursor for 2 s and 100 Pa of each co-reactant for 10 s. optB88-vdW is close kin to rev-vdW-DF2, and RPBE has no dispersion, which can give a molecule a false barrier to landing. The model has only the film's own surface and buries free carbon only where a quantity says so, so it can miss the decomposition that ends a real window. It assumes that by-products never return, so that an uphill cycle can run, that a dose of Si or B limits itself, and that just one layer of a compound film can react in a cycle, and mixes freely. It also assumes that H and a co-reactant's own species don't crowd the precursor's, though in DFT's layers they do. Many windows rest on that, so a note gives rev-vdW-DF2's value with shared crowding where it differs. Each cycle has its own list of steps, whose choice can change a carbon-bearing precursor's growth hundreds of times, and decide whether there is any. A full layer can jam, since a step's products need their whole size in it, which can give a false lack of growth. Growth can be very sensitive to those sizes: making one residue 7% smaller cut one cycle's a hundredfold, and giving fragments that differ only in H their own sizes, in place of one, moved some onsets by over 200 K, in several functionals alike. Growth counts as the film's where it's near its composition, the precursor doesn't go on depositing with its residues, and no one foreign solid stays favoured, with over one atom a nm² of its foreign elements on the face, through all the doses (in unlimited growth, the precursor's) of the last cycle, or of most of the last ones where they swing. One usually is after some dose, so a real film may be impure. Growth doesn't count as self-limited where a longer dose of the precursor, or of a co-reactant with Al or Zn, was found to raise the deposit steeply, to several layers. All four functionals put every checked deposition from a halide, a carbonyl or RuO4 too far uphill, by about half of its enthalpy's mean size, so a lack of growth, or etching, may be false even where they agree. This model missed our pass mark against published processes (70% of each outcome right, and temperatures within 50 K, better than guessing their median and 75% in order). So did an earlier version, whose cases guided its changes. It ran at its own doses, on flat faces, and is fitted to no case, but wasn't built blind to any. Growth counted, self-limited or not, at any temperature that the paper tried, unless one foreign solid stayed favoured. The figures are rev-vdW-DF2's. Its new cases are too few for a pass. Of 6 processes that grew the metal, it grew it in 3, but all of those are just old cases with one more dose. In 6 that grew an oxide or a nitride, it grew no metal, but nothing else either. For 7 precursors, its temperatures of decomposition were a mean 219 K from the published ones (42% of the absolute temperature; +162 K with its sign), or 120 K (23%; +40 K) if their carbon can become graphite, against 85 K for guessing their median. Many of the published ones are only upper bounds, and one is disputed. On the old cases, which are no test of the changes, it grew the metal in 19 of the 24 that did (RPBE in 4, and rev-vdW-DF2 in 2 if every adsorbate crowds every other), and wrongly in 3 of the 11 that didn't. It was off by 78 K (16%; +58 K) in 18 lowest reported temperatures of growth, against 47 K for guessing, and by 267 K (50%; +255 K) in 8 of decomposition, or 126 K (24%; +37 K) with graphite, against 86 K. Temperatures outside 50 to 650 °C count as those ends, and without graphite 9 of the 15 precursors didn't decompose below 650 °C. Most of the processes that grew the metal burn the ligands of Ru, Rh or Ir, and none confirms the model's growth from a chloride, or of a silicide or an aluminide. The model also missed our pass mark on published processes for Co, Cu, Ni, Pt, W and four nitrides, with no silicide or aluminide among them. They were listed beforehand, but the model was then changed after runs on closely related cycles, and a few weren't calculated. In rev-vdW-DF2 it grew the metal in 13 of 15 that did (7 if every adsorbate crowds every other, and 4 in RPBE), though two of those were only a Cu precursor's own decomposition. The count stayed at 13 until more of nitrogen's steps were added, which made it 14, but that came after these results had been seen, so the gain is no test. It grew the metal in just 2 of 12 more that had been set aside as poorer tests. It grew a conducting nitride in 2 of 10 that did, and only from 450 °C. Of 28 that gave an oxide, another nitride or nothing, it wrongly grew the conductor in 11 (4 with that crowding), and nothing in 14. With O₂ or O₃ as the only co-reactant, all 12 processes of Co, Cu, Ni and W really gave oxides, but it gave the metal in 7. It was off by a mean 122 K (23% of the absolute temperature; +89 K with its sign) in 11 lowest reported temperatures of growth, most of all on the nitrides, against 79 K for guessing their median. In 11 temperatures of decomposition, many only bounds and none on Cu or Ni, it was off by 264 K (51%; +264 K), or 135 K (26%; +84 K) with graphite, against 66 K. Those figures count as 650 °C the 2 that didn't grow below that, and the 7 that didn't decompose (1 with graphite)."], "members": [{"member": "Ir(C2H4)2Cp", "note": "None up to 923 K in RPBE. Perhaps lower in rev-vdW-DF2, r²SCAN+rVV10 and optB88-vdW. The precursor's carbon has no sink in the model's main runs, so any that stays shuts the face, and limits the growth by assumption. A lack of deposition by the precursor alone, or a window's upper end, is therefore no sign that it's stable. In the other limit, if its carbon can also become graphite with no barrier, which may be too easy, the precursor alone first goes on depositing at 425 °C in rev-vdW-DF2. Only bare C atoms and chains become graphite, so any other fragments can jam the face, and delay that by over 100 K."}, {"member": "Ir(CH2CHCH2)(CO)3", "note": "Perhaps lower in rev-vdW-DF2, r²SCAN+rVV10 and RPBE. With shared crowding, 398 K. Any metal from the precursor by itself grows at this compound face's rates, though it would soon cover the face, so such growth may be false. At 375 to 400 °C in rev-vdW-DF2; 375 to 400 °C in r²SCAN+rVV10; 400 °C in RPBE the deposit rises in step with the precursor's dose, though the precursor alone deposits almost nothing. That run has only the shared steps, and may crowd the precursor's own O, N or Si differently, so either result may be false. The precursor's carbon has no sink in the model's main runs, so any that stays shuts the face, and limits the growth by assumption. A lack of deposition by the precursor alone, or a window's upper end, is therefore no sign that it's stable. In the other limit, if its carbon can also become graphite with no barrier, which may be too easy, the precursor alone first goes on depositing at 275 °C in rev-vdW-DF2. Only bare C atoms and chains become graphite, so any other fragments can jam the face, and delay that by over 100 K.", "optB88-vdW": 398.0}, {"member": "Ir(CH2CHCH2)3", "note": "None up to 923 K in RPBE. Perhaps lower in rev-vdW-DF2, r²SCAN+rVV10 and optB88-vdW. The precursor's carbon has no sink in the model's main runs, so any that stays shuts the face, and limits the growth by assumption. A lack of deposition by the precursor alone, or a window's upper end, is therefore no sign that it's stable. In the other limit, if its carbon can also become graphite with no barrier, which may be too easy, the precursor alone first goes on depositing at 275 °C in rev-vdW-DF2. Only bare C atoms and chains become graphite, so any other fragments can jam the face, and delay that by over 100 K."}, {"member": "Ir(EtCp)(cod)", "note": "None up to 923 K in RPBE. Perhaps lower in rev-vdW-DF2, r²SCAN+rVV10 and optB88-vdW. The precursor's carbon has no sink in the model's main runs, so any that stays shuts the face, and limits the growth by assumption. A lack of deposition by the precursor alone, or a window's upper end, is therefore no sign that it's stable. In the other limit, if its carbon can also become graphite with no barrier, which may be too easy, the precursor alone first goes on depositing at 400 °C in rev-vdW-DF2. Only bare C atoms and chains become graphite, so any other fragments can jam the face, and delay that by over 100 K."}, {"member": "Ir(Me-amd)(CO)2", "note": "None up to 923 K in RPBE. Perhaps lower in rev-vdW-DF2, r²SCAN+rVV10 and optB88-vdW. Any metal from the precursor by itself grows at this compound face's rates, though it would soon cover the face, so such growth may be false. As the precursor lands, a ligand already lets go of much of its hold on the metal, so its binding includes that, and its first barriers aren't those of the whole molecule. Whether a search finds such a form is partly chance, and can make similar precursors' binding differ by over 2 eV. The precursor's carbon has no sink in the model's main runs, so any that stays shuts the face, and limits the growth by assumption. A lack of deposition by the precursor alone, or a window's upper end, is therefore no sign that it's stable. In the other limit, if its carbon can also become graphite with no barrier, which may be too easy, the precursor alone first goes on depositing at 125 °C in rev-vdW-DF2. Only bare C atoms and chains become graphite, so any other fragments can jam the face, and delay that by over 100 K."}, {"member": "Ir(acac)(CO)2", "note": "Perhaps lower in rev-vdW-DF2, r²SCAN+rVV10, optB88-vdW and RPBE. Any metal from the precursor by itself grows at this compound face's rates, though it would soon cover the face, so such growth may be false. The precursor's carbon has no sink in the model's main runs, so any that stays shuts the face, and limits the growth by assumption. A lack of deposition by the precursor alone, or a window's upper end, is therefore no sign that it's stable. In the other limit, if its carbon can also become graphite with no barrier, which may be too easy, the precursor alone still stops up to 650 °C in rev-vdW-DF2. Other residues, or fragments that don't reach bare C, can still shut the face, so that is no sign of stability either."}, {"member": "Ir(acac)3", "note": "None up to 923 K in RPBE. Perhaps lower in rev-vdW-DF2, r²SCAN+rVV10 and optB88-vdW. The precursor's carbon has no sink in the model's main runs, so any that stays shuts the face, and limits the growth by assumption. A lack of deposition by the precursor alone, or a window's upper end, is therefore no sign that it's stable. In the other limit, if its carbon can also become graphite with no barrier, which may be too easy, the precursor alone still stops up to 650 °C in rev-vdW-DF2. Other residues, or fragments that don't reach bare C, can still shut the face, so that is no sign of stability either."}, {"member": "IrCl(CO)3", "note": "None up to 923 K in rev-vdW-DF2, r²SCAN+rVV10, optB88-vdW and RPBE. Any metal from the precursor by itself grows at this compound face's rates, though it would soon cover the face, so such growth may be false. The precursor's carbon has no sink in the model's main runs, so any that stays shuts the face, and limits the growth by assumption. A lack of deposition by the precursor alone, or a window's upper end, is therefore no sign that it's stable. In the other limit, if its carbon can also become graphite with no barrier, which may be too easy, the precursor alone first goes on depositing at 250 °C in rev-vdW-DF2. Only bare C atoms and chains become graphite, so any other fragments can jam the face, and delay that by over 100 K. IrCl3 (which is assumed to be as volatile as IrI3) leaves as fast as its vapour pressure in the model allows at 575 to 650 °C in r²SCAN+rVV10. That rate is an upper bound, and the pressure can be several powers of ten off, so any etching, onset or end of growth there is unsure. Near or below the simulated amounts of Cl*, DFT's layers rebuild the face or react, so their saturation is unsure, and a real face may go on reacting."}, {"member": "IrCp(CO)2", "note": "Perhaps lower in rev-vdW-DF2, r²SCAN+rVV10 and optB88-vdW. The precursor's carbon has no sink in the model's main runs, so any that stays shuts the face, and limits the growth by assumption. A lack of deposition by the precursor alone, or a window's upper end, is therefore no sign that it's stable. In the other limit, if its carbon can also become graphite with no barrier, which may be too easy, the precursor alone first goes on depositing at 475 °C in rev-vdW-DF2. Only bare C atoms and chains become graphite, so any other fragments can jam the face, and delay that by over 100 K.", "RPBE": 473.0}]}, {"quantity": "the lowest temperature at which the precursor by itself goes on depositing if its carbon can also become graphite with no barrier, in K", "methods_and_checks": ["Our own mean-field simulations of thermal ALD on one face of the film, every 25 °C from 50 to 650 °C, with rate constants from plane-wave DFT: rev-vdW-DF2's structures and vibrations, and each functional's single points. Doses are 10 Pa of the precursor for 2 s and 100 Pa of each co-reactant for 10 s. optB88-vdW is close kin to rev-vdW-DF2, and RPBE has no dispersion, which can give a molecule a false barrier to landing. The model has only the film's own surface and buries free carbon only where a quantity says so, so it can miss the decomposition that ends a real window. It assumes that by-products never return, so that an uphill cycle can run, that a dose of Si or B limits itself, and that just one layer of a compound film can react in a cycle, and mixes freely. It also assumes that H and a co-reactant's own species don't crowd the precursor's, though in DFT's layers they do. Many windows rest on that, so a note gives rev-vdW-DF2's value with shared crowding where it differs. Each cycle has its own list of steps, whose choice can change a carbon-bearing precursor's growth hundreds of times, and decide whether there is any. A full layer can jam, since a step's products need their whole size in it, which can give a false lack of growth. Growth can be very sensitive to those sizes: making one residue 7% smaller cut one cycle's a hundredfold, and giving fragments that differ only in H their own sizes, in place of one, moved some onsets by over 200 K, in several functionals alike. Growth counts as the film's where it's near its composition, the precursor doesn't go on depositing with its residues, and no one foreign solid stays favoured, with over one atom a nm² of its foreign elements on the face, through all the doses (in unlimited growth, the precursor's) of the last cycle, or of most of the last ones where they swing. One usually is after some dose, so a real film may be impure. Growth doesn't count as self-limited where a longer dose of the precursor, or of a co-reactant with Al or Zn, was found to raise the deposit steeply, to several layers. All four functionals put every checked deposition from a halide, a carbonyl or RuO4 too far uphill, by about half of its enthalpy's mean size, so a lack of growth, or etching, may be false even where they agree. This model missed our pass mark against published processes (70% of each outcome right, and temperatures within 50 K, better than guessing their median and 75% in order). So did an earlier version, whose cases guided its changes. It ran at its own doses, on flat faces, and is fitted to no case, but wasn't built blind to any. Growth counted, self-limited or not, at any temperature that the paper tried, unless one foreign solid stayed favoured. The figures are rev-vdW-DF2's. Its new cases are too few for a pass. Of 6 processes that grew the metal, it grew it in 3, but all of those are just old cases with one more dose. In 6 that grew an oxide or a nitride, it grew no metal, but nothing else either. For 7 precursors, its temperatures of decomposition were a mean 219 K from the published ones (42% of the absolute temperature; +162 K with its sign), or 120 K (23%; +40 K) if their carbon can become graphite, against 85 K for guessing their median. Many of the published ones are only upper bounds, and one is disputed. On the old cases, which are no test of the changes, it grew the metal in 19 of the 24 that did (RPBE in 4, and rev-vdW-DF2 in 2 if every adsorbate crowds every other), and wrongly in 3 of the 11 that didn't. It was off by 78 K (16%; +58 K) in 18 lowest reported temperatures of growth, against 47 K for guessing, and by 267 K (50%; +255 K) in 8 of decomposition, or 126 K (24%; +37 K) with graphite, against 86 K. Temperatures outside 50 to 650 °C count as those ends, and without graphite 9 of the 15 precursors didn't decompose below 650 °C. Most of the processes that grew the metal burn the ligands of Ru, Rh or Ir, and none confirms the model's growth from a chloride, or of a silicide or an aluminide. The model also missed our pass mark on published processes for Co, Cu, Ni, Pt, W and four nitrides, with no silicide or aluminide among them. They were listed beforehand, but the model was then changed after runs on closely related cycles, and a few weren't calculated. In rev-vdW-DF2 it grew the metal in 13 of 15 that did (7 if every adsorbate crowds every other, and 4 in RPBE), though two of those were only a Cu precursor's own decomposition. The count stayed at 13 until more of nitrogen's steps were added, which made it 14, but that came after these results had been seen, so the gain is no test. It grew the metal in just 2 of 12 more that had been set aside as poorer tests. It grew a conducting nitride in 2 of 10 that did, and only from 450 °C. Of 28 that gave an oxide, another nitride or nothing, it wrongly grew the conductor in 11 (4 with that crowding), and nothing in 14. With O₂ or O₃ as the only co-reactant, all 12 processes of Co, Cu, Ni and W really gave oxides, but it gave the metal in 7. It was off by a mean 122 K (23% of the absolute temperature; +89 K with its sign) in 11 lowest reported temperatures of growth, most of all on the nitrides, against 79 K for guessing their median. In 11 temperatures of decomposition, many only bounds and none on Cu or Ni, it was off by 264 K (51%; +264 K), or 135 K (26%; +84 K) with graphite, against 66 K. Those figures count as 650 °C the 2 that didn't grow below that, and the 7 that didn't decompose (1 with graphite)."], "members": [{"member": "Ir(C2H4)2Cp", "note": "No temperature can be given in RPBE. The precursor's carbon has no sink in the model's main runs, so any that stays shuts the face, and limits the growth by assumption. A lack of deposition by the precursor alone, or a window's upper end, is therefore no sign that it's stable. In the other limit, if its carbon can also become graphite with no barrier, which may be too easy, the precursor alone first goes on depositing at 425 °C in rev-vdW-DF2. Only bare C atoms and chains become graphite, so any other fragments can jam the face, and delay that by over 100 K.", "rev-vdW-DF2": 698.0, "r²SCAN+rVV10": 723.0, "optB88-vdW": 698.0}, {"member": "Ir(CH2CHCH2)(CO)3", "note": "With shared crowding, 573 K. Any metal from the precursor by itself grows at this compound face's rates, though it would soon cover the face, so such growth may be false. At 375 to 400 °C in rev-vdW-DF2; 375 to 400 °C in r²SCAN+rVV10; 400 °C in RPBE the deposit rises in step with the precursor's dose, though the precursor alone deposits almost nothing. That run has only the shared steps, and may crowd the precursor's own O, N or Si differently, so either result may be false. The precursor's carbon has no sink in the model's main runs, so any that stays shuts the face, and limits the growth by assumption. A lack of deposition by the precursor alone, or a window's upper end, is therefore no sign that it's stable. In the other limit, if its carbon can also become graphite with no barrier, which may be too easy, the precursor alone first goes on depositing at 275 °C in rev-vdW-DF2. Only bare C atoms and chains become graphite, so any other fragments can jam the face, and delay that by over 100 K.", "rev-vdW-DF2": 548.0, "r²SCAN+rVV10": 573.0, "optB88-vdW": 598.0, "RPBE": 598.0}, {"member": "Ir(CH2CHCH2)3", "note": "No temperature can be given in RPBE. With shared crowding, 573 K. The precursor's carbon has no sink in the model's main runs, so any that stays shuts the face, and limits the growth by assumption. A lack of deposition by the precursor alone, or a window's upper end, is therefore no sign that it's stable. In the other limit, if its carbon can also become graphite with no barrier, which may be too easy, the precursor alone first goes on depositing at 275 °C in rev-vdW-DF2. Only bare C atoms and chains become graphite, so any other fragments can jam the face, and delay that by over 100 K.", "rev-vdW-DF2": 548.0, "r²SCAN+rVV10": 548.0, "optB88-vdW": 573.0}, {"member": "Ir(EtCp)(cod)", "note": "No temperature can be given in RPBE. The precursor's carbon has no sink in the model's main runs, so any that stays shuts the face, and limits the growth by assumption. A lack of deposition by the precursor alone, or a window's upper end, is therefore no sign that it's stable. In the other limit, if its carbon can also become graphite with no barrier, which may be too easy, the precursor alone first goes on depositing at 400 °C in rev-vdW-DF2. Only bare C atoms and chains become graphite, so any other fragments can jam the face, and delay that by over 100 K.", "rev-vdW-DF2": 673.0, "r²SCAN+rVV10": 723.0, "optB88-vdW": 673.0}, {"member": "Ir(Me-amd)(CO)2", "note": "Any metal from the precursor by itself grows at this compound face's rates, though it would soon cover the face, so such growth may be false. As the precursor lands, a ligand already lets go of much of its hold on the metal, so its binding includes that, and its first barriers aren't those of the whole molecule. Whether a search finds such a form is partly chance, and can make similar precursors' binding differ by over 2 eV. The precursor's carbon has no sink in the model's main runs, so any that stays shuts the face, and limits the growth by assumption. A lack of deposition by the precursor alone, or a window's upper end, is therefore no sign that it's stable. In the other limit, if its carbon can also become graphite with no barrier, which may be too easy, the precursor alone first goes on depositing at 125 °C in rev-vdW-DF2. Only bare C atoms and chains become graphite, so any other fragments can jam the face, and delay that by over 100 K.", "rev-vdW-DF2": 398.0, "r²SCAN+rVV10": 423.0, "optB88-vdW": 398.0, "RPBE": 423.0}, {"member": "Ir(acac)(CO)2", "note": "No temperature can be given in rev-vdW-DF2, r²SCAN+rVV10, optB88-vdW and RPBE. Any metal from the precursor by itself grows at this compound face's rates, though it would soon cover the face, so such growth may be false. The precursor's carbon has no sink in the model's main runs, so any that stays shuts the face, and limits the growth by assumption. A lack of deposition by the precursor alone, or a window's upper end, is therefore no sign that it's stable. In the other limit, if its carbon can also become graphite with no barrier, which may be too easy, the precursor alone still stops up to 650 °C in rev-vdW-DF2. Other residues, or fragments that don't reach bare C, can still shut the face, so that is no sign of stability either."}, {"member": "Ir(acac)3", "note": "No temperature can be given in rev-vdW-DF2, r²SCAN+rVV10, optB88-vdW and RPBE. The precursor's carbon has no sink in the model's main runs, so any that stays shuts the face, and limits the growth by assumption. A lack of deposition by the precursor alone, or a window's upper end, is therefore no sign that it's stable. In the other limit, if its carbon can also become graphite with no barrier, which may be too easy, the precursor alone still stops up to 650 °C in rev-vdW-DF2. Other residues, or fragments that don't reach bare C, can still shut the face, so that is no sign of stability either."}, {"member": "IrCl(CO)3", "note": "Any metal from the precursor by itself grows at this compound face's rates, though it would soon cover the face, so such growth may be false. The precursor's carbon has no sink in the model's main runs, so any that stays shuts the face, and limits the growth by assumption. A lack of deposition by the precursor alone, or a window's upper end, is therefore no sign that it's stable. In the other limit, if its carbon can also become graphite with no barrier, which may be too easy, the precursor alone first goes on depositing at 250 °C in rev-vdW-DF2. Only bare C atoms and chains become graphite, so any other fragments can jam the face, and delay that by over 100 K. IrCl3 (which is assumed to be as volatile as IrI3) leaves as fast as its vapour pressure in the model allows at 575 to 650 °C in r²SCAN+rVV10. That rate is an upper bound, and the pressure can be several powers of ten off, so any etching, onset or end of growth there is unsure. Near or below the simulated amounts of Cl*, DFT's layers rebuild the face or react, so their saturation is unsure, and a real face may go on reacting.", "rev-vdW-DF2": 523.0, "r²SCAN+rVV10": 523.0, "optB88-vdW": 548.0, "RPBE": 473.0}, {"member": "IrCp(CO)2", "note": "With shared crowding, 723 K. The precursor's carbon has no sink in the model's main runs, so any that stays shuts the face, and limits the growth by assumption. A lack of deposition by the precursor alone, or a window's upper end, is therefore no sign that it's stable. In the other limit, if its carbon can also become graphite with no barrier, which may be too easy, the precursor alone first goes on depositing at 475 °C in rev-vdW-DF2. Only bare C atoms and chains become graphite, so any other fragments can jam the face, and delay that by over 100 K.", "rev-vdW-DF2": 748.0, "r²SCAN+rVV10": 773.0, "optB88-vdW": 723.0, "RPBE": 698.0}], "agreement": {"margin": 25.0, "all methods but RPBE": {"on_each_member's_sign": {"agree": 7, "disagree": 0}, "on_each_pair's_order": {"agree": 16, "disagree": 0, "too_close_to_tell": 5}}, "all methods": {"on_each_member's_sign": {"agree": 7, "disagree": 0}, "on_each_pair's_order": {"agree": 16, "disagree": 0, "too_close_to_tell": 5}}, "r²SCAN+rVV10 against rev-vdW-DF2": {"on_each_member's_sign": {"agree": 7, "disagree": 0}, "on_each_pair's_order": {"agree": 17, "disagree": 0, "too_close_to_tell": 4}, "mean_difference": 21.4, "mean_absolute_difference_as_percent_of_the_mean_size": 3.6, "mean_absolute_difference_in_changes_between_members_as_percent_of_their_mean_size": 13.1}, "optB88-vdW against rev-vdW-DF2": {"on_each_member's_sign": {"agree": 7, "disagree": 0}, "on_each_pair's_order": {"agree": 16, "disagree": 0, "too_close_to_tell": 5}, "mean_difference": 10.7, "mean_absolute_difference_as_percent_of_the_mean_size": 3.0, "mean_absolute_difference_in_changes_between_members_as_percent_of_their_mean_size": 19.7}, "RPBE against rev-vdW-DF2": {"on_each_member's_sign": {"agree": 4, "disagree": 0}, "on_each_pair's_order": {"agree": 5, "disagree": 0, "too_close_to_tell": 1}, "mean_difference": -6.25, "mean_absolute_difference_as_percent_of_the_mean_size": 7.9, "mean_absolute_difference_in_changes_between_members_as_percent_of_their_mean_size": 34.9}}}, {"quantity": "the width of the film's window of self-limited growth up to 400 °C, in K (25 for each temperature in it)", "methods_and_checks": ["Our own mean-field simulations of thermal ALD on one face of the film, every 25 °C from 50 to 650 °C, with rate constants from plane-wave DFT: rev-vdW-DF2's structures and vibrations, and each functional's single points. Doses are 10 Pa of the precursor for 2 s and 100 Pa of each co-reactant for 10 s. optB88-vdW is close kin to rev-vdW-DF2, and RPBE has no dispersion, which can give a molecule a false barrier to landing. The model has only the film's own surface and buries free carbon only where a quantity says so, so it can miss the decomposition that ends a real window. It assumes that by-products never return, so that an uphill cycle can run, that a dose of Si or B limits itself, and that just one layer of a compound film can react in a cycle, and mixes freely. It also assumes that H and a co-reactant's own species don't crowd the precursor's, though in DFT's layers they do. Many windows rest on that, so a note gives rev-vdW-DF2's value with shared crowding where it differs. Each cycle has its own list of steps, whose choice can change a carbon-bearing precursor's growth hundreds of times, and decide whether there is any. A full layer can jam, since a step's products need their whole size in it, which can give a false lack of growth. Growth can be very sensitive to those sizes: making one residue 7% smaller cut one cycle's a hundredfold, and giving fragments that differ only in H their own sizes, in place of one, moved some onsets by over 200 K, in several functionals alike. Growth counts as the film's where it's near its composition, the precursor doesn't go on depositing with its residues, and no one foreign solid stays favoured, with over one atom a nm² of its foreign elements on the face, through all the doses (in unlimited growth, the precursor's) of the last cycle, or of most of the last ones where they swing. One usually is after some dose, so a real film may be impure. Growth doesn't count as self-limited where a longer dose of the precursor, or of a co-reactant with Al or Zn, was found to raise the deposit steeply, to several layers. All four functionals put every checked deposition from a halide, a carbonyl or RuO4 too far uphill, by about half of its enthalpy's mean size, so a lack of growth, or etching, may be false even where they agree. This model missed our pass mark against published processes (70% of each outcome right, and temperatures within 50 K, better than guessing their median and 75% in order). So did an earlier version, whose cases guided its changes. It ran at its own doses, on flat faces, and is fitted to no case, but wasn't built blind to any. Growth counted, self-limited or not, at any temperature that the paper tried, unless one foreign solid stayed favoured. The figures are rev-vdW-DF2's. Its new cases are too few for a pass. Of 6 processes that grew the metal, it grew it in 3, but all of those are just old cases with one more dose. In 6 that grew an oxide or a nitride, it grew no metal, but nothing else either. For 7 precursors, its temperatures of decomposition were a mean 219 K from the published ones (42% of the absolute temperature; +162 K with its sign), or 120 K (23%; +40 K) if their carbon can become graphite, against 85 K for guessing their median. Many of the published ones are only upper bounds, and one is disputed. On the old cases, which are no test of the changes, it grew the metal in 19 of the 24 that did (RPBE in 4, and rev-vdW-DF2 in 2 if every adsorbate crowds every other), and wrongly in 3 of the 11 that didn't. It was off by 78 K (16%; +58 K) in 18 lowest reported temperatures of growth, against 47 K for guessing, and by 267 K (50%; +255 K) in 8 of decomposition, or 126 K (24%; +37 K) with graphite, against 86 K. Temperatures outside 50 to 650 °C count as those ends, and without graphite 9 of the 15 precursors didn't decompose below 650 °C. Most of the processes that grew the metal burn the ligands of Ru, Rh or Ir, and none confirms the model's growth from a chloride, or of a silicide or an aluminide. The model also missed our pass mark on published processes for Co, Cu, Ni, Pt, W and four nitrides, with no silicide or aluminide among them. They were listed beforehand, but the model was then changed after runs on closely related cycles, and a few weren't calculated. In rev-vdW-DF2 it grew the metal in 13 of 15 that did (7 if every adsorbate crowds every other, and 4 in RPBE), though two of those were only a Cu precursor's own decomposition. The count stayed at 13 until more of nitrogen's steps were added, which made it 14, but that came after these results had been seen, so the gain is no test. It grew the metal in just 2 of 12 more that had been set aside as poorer tests. It grew a conducting nitride in 2 of 10 that did, and only from 450 °C. Of 28 that gave an oxide, another nitride or nothing, it wrongly grew the conductor in 11 (4 with that crowding), and nothing in 14. With O₂ or O₃ as the only co-reactant, all 12 processes of Co, Cu, Ni and W really gave oxides, but it gave the metal in 7. It was off by a mean 122 K (23% of the absolute temperature; +89 K with its sign) in 11 lowest reported temperatures of growth, most of all on the nitrides, against 79 K for guessing their median. In 11 temperatures of decomposition, many only bounds and none on Cu or Ni, it was off by 264 K (51%; +264 K), or 135 K (26%; +84 K) with graphite, against 66 K. Those figures count as 650 °C the 2 that didn't grow below that, and the 7 that didn't decompose (1 with graphite)."], "members": [{"member": "Ir(C2H4)2Cp", "note": "With shared crowding, 0 K. At 325 °C, in most or all of the last cycles, rev-vdW-DF2 favours solid C after Ir(C2H4)2Cp, by 1.14 eV an atom; and C after Al(N(CH3)2)3, by 1.51 eV an atom. The model keeps such atoms on top, for another dose to remove, so a real film may be less pure, or that solid. The precursor's carbon has no sink in the model's main runs, so any that stays shuts the face, and limits the growth by assumption. A lack of deposition by the precursor alone, or a window's upper end, is therefore no sign that it's stable. In the other limit, if its carbon can also become graphite with no barrier, which may be too easy, the precursor alone first goes on depositing at 425 °C in rev-vdW-DF2. Only bare C atoms and chains become graphite, so any other fragments can jam the face, and delay that by over 100 K. At 350 °C in optB88-vdW the cycles don't settle, but swing, and their mean is given. Such swings need the model's uniform layer, and may not be real.", "rev-vdW-DF2": 75.0, "r²SCAN+rVV10": 75.0, "optB88-vdW": 50.0, "RPBE": 0.0}, {"member": "Ir(CH2CHCH2)(CO)3", "note": "With shared crowding, 25 K. The precursor's own deposition leaves 25 K of rev-vdW-DF2's window if its carbon can also become graphite with no barrier. At 325 °C rev-vdW-DF2 favours solid C after Ir(CH2CHCH2)(CO)3, by 1.86 eV an atom; and C after Al(N(CH3)2)3, by 1.44 eV an atom. The model keeps such atoms on top, for another dose to remove, so a real film may be less pure, or that solid. Any metal from the precursor by itself grows at this compound face's rates, though it would soon cover the face, so such growth may be false. At 375 to 400 °C in rev-vdW-DF2; 375 to 400 °C in r²SCAN+rVV10; 400 °C in RPBE the deposit rises in step with the precursor's dose, though the precursor alone deposits almost nothing. That run has only the shared steps, and may crowd the precursor's own O, N or Si differently, so either result may be false. The precursor's carbon has no sink in the model's main runs, so any that stays shuts the face, and limits the growth by assumption. A lack of deposition by the precursor alone, or a window's upper end, is therefore no sign that it's stable. In the other limit, if its carbon can also become graphite with no barrier, which may be too easy, the precursor alone first goes on depositing at 275 °C in rev-vdW-DF2. Only bare C atoms and chains become graphite, so any other fragments can jam the face, and delay that by over 100 K. Growth counts as self-limited at 625 to 650 °C in RPBE, though it's unlimited at a lower temperature. Only thresholds tell the two apart, so it may still rise in step with the dose. At 250 to 300 °C in rev-vdW-DF2; 150 and 225 to 300 °C in r²SCAN+rVV10; 300 to 325 °C in optB88-vdW the cycles don't settle, but swing, and their mean is given. Such swings need the model's uniform layer, and may not be real.", "rev-vdW-DF2": 100.0, "r²SCAN+rVV10": 75.0, "optB88-vdW": 75.0, "RPBE": 0.0}, {"member": "Ir(CH2CHCH2)3", "note": "The precursor's own deposition leaves 0 K of rev-vdW-DF2's window if its carbon can also become graphite with no barrier. At 275 °C rev-vdW-DF2 favours solid C after Ir(CH2CHCH2)3, by 1.37 eV an atom; and C after Al(N(CH3)2)3, by 1.46 eV an atom. The model keeps such atoms on top, for another dose to remove, so a real film may be less pure, or that solid. The precursor's carbon has no sink in the model's main runs, so any that stays shuts the face, and limits the growth by assumption. A lack of deposition by the precursor alone, or a window's upper end, is therefore no sign that it's stable. In the other limit, if its carbon can also become graphite with no barrier, which may be too easy, the precursor alone first goes on depositing at 275 °C in rev-vdW-DF2. Only bare C atoms and chains become graphite, so any other fragments can jam the face, and delay that by over 100 K.", "rev-vdW-DF2": 25.0, "r²SCAN+rVV10": 25.0, "optB88-vdW": 75.0, "RPBE": 0.0}, {"member": "Ir(EtCp)(cod)", "note": "The precursor's carbon has no sink in the model's main runs, so any that stays shuts the face, and limits the growth by assumption. A lack of deposition by the precursor alone, or a window's upper end, is therefore no sign that it's stable. In the other limit, if its carbon can also become graphite with no barrier, which may be too easy, the precursor alone first goes on depositing at 400 °C in rev-vdW-DF2. Only bare C atoms and chains become graphite, so any other fragments can jam the face, and delay that by over 100 K.", "rev-vdW-DF2": 0.0, "r²SCAN+rVV10": 0.0, "optB88-vdW": 0.0, "RPBE": 0.0}, {"member": "Ir(Me-amd)(CO)2", "note": "Any metal from the precursor by itself grows at this compound face's rates, though it would soon cover the face, so such growth may be false. As the precursor lands, a ligand already lets go of much of its hold on the metal, so its binding includes that, and its first barriers aren't those of the whole molecule. Whether a search finds such a form is partly chance, and can make similar precursors' binding differ by over 2 eV. The precursor's carbon has no sink in the model's main runs, so any that stays shuts the face, and limits the growth by assumption. A lack of deposition by the precursor alone, or a window's upper end, is therefore no sign that it's stable. In the other limit, if its carbon can also become graphite with no barrier, which may be too easy, the precursor alone first goes on depositing at 125 °C in rev-vdW-DF2. Only bare C atoms and chains become graphite, so any other fragments can jam the face, and delay that by over 100 K.", "rev-vdW-DF2": 0.0, "r²SCAN+rVV10": 0.0, "optB88-vdW": 0.0, "RPBE": 0.0}, {"member": "Ir(acac)(CO)2", "note": "With shared crowding, 0 K. At 350 °C rev-vdW-DF2 favours solid C after Ir(acac)(CO)2, by 1.04 eV an atom; and C after Al(N(CH3)2)3, by 1.20 eV an atom. The model keeps such atoms on top, for another dose to remove, so a real film may be less pure, or that solid. Any metal from the precursor by itself grows at this compound face's rates, though it would soon cover the face, so such growth may be false. The precursor's carbon has no sink in the model's main runs, so any that stays shuts the face, and limits the growth by assumption. A lack of deposition by the precursor alone, or a window's upper end, is therefore no sign that it's stable. In the other limit, if its carbon can also become graphite with no barrier, which may be too easy, the precursor alone still stops up to 650 °C in rev-vdW-DF2. Other residues, or fragments that don't reach bare C, can still shut the face, so that is no sign of stability either. At 300 °C in r²SCAN+rVV10, where no growth is given, Ir starts to deposit within 200 more cycles, though perhaps not as the pure film. A functional was run so long at one temperature at most, so growth may start late at others too. At 225 to 250 and 300 °C in rev-vdW-DF2; 275, 325 and 375 °C in r²SCAN+rVV10; 250 to 275 °C in optB88-vdW the cycles don't settle, but swing, and their mean is given. Such swings need the model's uniform layer, and may not be real.", "rev-vdW-DF2": 50.0, "r²SCAN+rVV10": 0.0, "optB88-vdW": 0.0, "RPBE": 0.0}, {"member": "Ir(acac)3", "note": "With shared crowding, 25 K. The precursor's carbon has no sink in the model's main runs, so any that stays shuts the face, and limits the growth by assumption. A lack of deposition by the precursor alone, or a window's upper end, is therefore no sign that it's stable. In the other limit, if its carbon can also become graphite with no barrier, which may be too easy, the precursor alone still stops up to 650 °C in rev-vdW-DF2. Other residues, or fragments that don't reach bare C, can still shut the face, so that is no sign of stability either.", "rev-vdW-DF2": 0.0, "r²SCAN+rVV10": 0.0, "optB88-vdW": 0.0, "RPBE": 0.0}, {"member": "IrCl(CO)3", "note": "With shared crowding, 50 K. Any metal from the precursor by itself grows at this compound face's rates, though it would soon cover the face, so such growth may be false. The precursor's carbon has no sink in the model's main runs, so any that stays shuts the face, and limits the growth by assumption. A lack of deposition by the precursor alone, or a window's upper end, is therefore no sign that it's stable. In the other limit, if its carbon can also become graphite with no barrier, which may be too easy, the precursor alone first goes on depositing at 250 °C in rev-vdW-DF2. Only bare C atoms and chains become graphite, so any other fragments can jam the face, and delay that by over 100 K. IrCl3 (which is assumed to be as volatile as IrI3) leaves as fast as its vapour pressure in the model allows at 575 to 650 °C in r²SCAN+rVV10. That rate is an upper bound, and the pressure can be several powers of ten off, so any etching, onset or end of growth there is unsure. At 225 °C in rev-vdW-DF2; 250 °C in optB88-vdW the cycles don't settle, but swing, and their mean is given. Such swings need the model's uniform layer, and may not be real. In rev-vdW-DF2 at 200 to 400 °C a dose converts or removes nearly all of the main solid in the one layer within reach, so with a deeper reach it might go on. Near or below the simulated amounts of Cl*, DFT's layers rebuild the face or react, so their saturation is unsure, and a real face may go on reacting.", "rev-vdW-DF2": 0.0, "r²SCAN+rVV10": 0.0, "optB88-vdW": 0.0, "RPBE": 0.0}, {"member": "IrCp(CO)2", "note": "With shared crowding, 0 K. At 325 °C rev-vdW-DF2 favours solid C after IrCp(CO)2, by 1.54 eV an atom; and C after Al(N(CH3)2)3, by 1.66 eV an atom. The model keeps such atoms on top, for another dose to remove, so a real film may be less pure, or that solid. The precursor's carbon has no sink in the model's main runs, so any that stays shuts the face, and limits the growth by assumption. A lack of deposition by the precursor alone, or a window's upper end, is therefore no sign that it's stable. In the other limit, if its carbon can also become graphite with no barrier, which may be too easy, the precursor alone first goes on depositing at 475 °C in rev-vdW-DF2. Only bare C atoms and chains become graphite, so any other fragments can jam the face, and delay that by over 100 K. At 175, 275 and 375 °C in rev-vdW-DF2; 225 to 300 and 375 to 400 °C in r²SCAN+rVV10; 400 °C in optB88-vdW the cycles don't settle, but swing, and their mean is given. Such swings need the model's uniform layer, and may not be real.", "rev-vdW-DF2": 50.0, "r²SCAN+rVV10": 75.0, "optB88-vdW": 0.0, "RPBE": 0.0}, {"member": "IrF6", "note": "With shared crowding, 50 K. At 400 °C, in most or all of the last cycles, rev-vdW-DF2 favours solid AlF3 after IrF6, by 0.14 eV an atom. The model keeps such atoms on top, for another dose to remove, so a real film may be less pure, or that solid. AlF or AlF3 or IrF4 leaves as fast as its vapour pressure in the model allows at 375 to 500 °C in rev-vdW-DF2; 50 to 75 and 500 to 650 °C in r²SCAN+rVV10; 50 and 400 to 550 °C in optB88-vdW; 150 °C in RPBE. That rate is an upper bound, and the pressure can be several powers of ten off, so any etching, onset or end of growth there is unsure. At 500 °C in r²SCAN+rVV10; 425 °C in optB88-vdW the cycles don't settle, but swing, and their mean is given. Such swings need the model's uniform layer, and may not be real. Whether the film grows up to 400 °C in rev-vdW-DF2 is reversed if a metal atom can join or leave the film with one halogen, as at a kink. In rev-vdW-DF2 at 400 °C a dose converts or removes nearly all of the main solid in the one layer within reach, so with a deeper reach it might go on. Near or below the simulated amounts of F*, DFT's layers rebuild the face or react, so their saturation is unsure, and a real face may go on reacting.", "rev-vdW-DF2": 25.0, "r²SCAN+rVV10": 0.0, "optB88-vdW": 0.0, "RPBE": 0.0}, {"member": "IrH(PF3)4", "note": "AlF3 leaves as fast as its vapour pressure in the model allows at 500 to 525 °C in r²SCAN+rVV10; 425 °C in optB88-vdW. That rate is an upper bound, and the pressure can be several powers of ten off, so any etching, onset or end of growth there is unsure.", "rev-vdW-DF2": 0.0, "r²SCAN+rVV10": 0.0, "optB88-vdW": 0.0, "RPBE": 0.0}], "agreement": {"margin": 25.0, "all methods but RPBE": {"on_each_member's_sign": {"agree": 2, "disagree": 0, "too_close_to_tell": 9}, "on_each_pair's_order": {"agree": 13, "disagree": 1, "too_close_to_tell": 41}}, "all methods": {"on_each_member's_sign": {"agree": 0, "disagree": 0, "too_close_to_tell": 11}, "on_each_pair's_order": {"agree": 0, "disagree": 1, "too_close_to_tell": 54}}, "r²SCAN+rVV10 against rev-vdW-DF2": {"on_each_member's_sign": {"agree": 3, "disagree": 0, "too_close_to_tell": 8}, "on_each_pair's_order": {"agree": 20, "disagree": 0, "too_close_to_tell": 35}, "mean_difference": -6.82, "mean_absolute_difference_as_percent_of_the_mean_size": 38.5, "mean_absolute_difference_in_changes_between_members_as_percent_of_their_mean_size": 51.2}, "optB88-vdW against rev-vdW-DF2": {"on_each_member's_sign": {"agree": 2, "disagree": 0, "too_close_to_tell": 9}, "on_each_pair's_order": {"agree": 14, "disagree": 0, "too_close_to_tell": 41}, "mean_difference": -11.4, "mean_absolute_difference_as_percent_of_the_mean_size": 69.2, "mean_absolute_difference_in_changes_between_members_as_percent_of_their_mean_size": 79.1}, "RPBE against rev-vdW-DF2": {"on_each_member's_sign": {"agree": 0, "disagree": 0, "too_close_to_tell": 11}, "on_each_pair's_order": {"agree": 0, "disagree": 0, "too_close_to_tell": 55}, "mean_difference": -29.5, "mean_absolute_difference_as_percent_of_the_mean_size": 100.0, "mean_absolute_difference_in_changes_between_members_as_percent_of_their_mean_size": 100.0}}}]}